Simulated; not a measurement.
{"material": "P-3m1 MgI₂(0001) on P6₃/mmc MoS₂(0001)", "family": "junctions of semiconductors and insulators", "design": {"substrate": "MoS2", "film": "MgI2", "fit": 1}, "method": "One abrupt interface between two stoichiometric slabs in vacuum, at 0 K, with the film strained to the substrate. Each crystal was relaxed beforehand in r²SCAN+rVV10 in VASP. The learned potential PET-MAD ranked its faces and endings, and with D3 chose the arrangement, and but for a ferromagnet set the film's thinning and inner displacements and each slab's far face, which DFT holds as they are. r²SCAN+rVV10 in our DFT code (PAW, 480 eV, dipole correction) relaxed up to 6 Å on each side of the interface, and the same atoms of each slab alone, for up to three pairs of endings. The values are those of the pair with the highest work of separation less what its two cuts cost in the potential. Band edges are those of the unstrained bulk crystals in HSE06, plus any spin–orbit shift from r²SCAN in VASP, lined up by the atoms' potentials in each slab's middle, and followed to the interface along any field there.", "check_against_measurements": {"summary": "The valence offsets were compared with published measurements on 103 pairs, whatever face was measured, and the conduction offsets on 40, many of them derived from measured gaps. They were 0.91 and 0.93 eV off (root mean square). Half of the valence offsets were within 0.38 eV, but 19 missed by over 1 eV, and the worst by 3.9 eV. Sorted afterwards, those with a face that is said to be made neutral by a partly filled plane, or with a warning of a field, did no better than predicting no change, and those with a gap of over 6 eV were about 1.2 eV off. The work and the dipole are unchecked. About a fifth of the library was added after this comparison: most of its magnets, ordered alloys and semimetals, every crystal of over 24 atoms, and those with Pr, Nd or a noble gas.", "properties": {"valence offset": {"bar": "missed, with a mean error in a change of 0.92 eV, against a bar of 0.35 and 1.76 for predicting no change", "least_change_taken_as_resolved": "0.95 eV"}, "conduction offset": {"bar": "missed, with a mean error in a change of 0.70 eV, against a bar of 0.35 and 1.42 for predicting no change", "least_change_taken_as_resolved": "0.95 eV"}}}, "warnings": ["Nothing tests whether the two crystals would react, or whether this interface could be grown. Other faces, endings or oxygen contents can give very different values."], "substrate": {"formula": "MoS2", "space_group": "P6_3/mmc", "lattice_lengths_A": [3.175, 3.175, 12.402], "face": "(0001)", "cells_in_the_ending": 1, "outer_planes_before_relaxing": "S, Mo at 1.6 Å", "hse06_gap_eV": 1.45, "spin_orbit_coupling_included": true, "bare_ionisation_energy_eV": 5.73, "bare_electron_affinity_eV": 4.29}, "film": {"formula": "MgI2", "space_group": "P-3m1", "lattice_lengths_A": [4.155, 4.155, 6.869], "face": "(0001)", "cells_in_the_ending": 1, "outer_planes_before_relaxing": "I, Mg at 1.7 Å", "hse06_gap_eV": 4.14, "spin_orbit_coupling_included": true, "bare_ionisation_energy_eV": 6.68, "bare_electron_affinity_eV": 2.54}, "fit": "4 cells of MgI₂(0001) on 7 of MoS₂(0001), with [1-210] along [5-4-10], in 61.1 Å² and 120 atoms; the film is strained by +1.1% and +1.1% in the plane and −0.4% along its normal", "values": {"valence_offset_eV": -1.05, "conduction_offset_eV": 1.64, "work_of_separation_J_per_m2": 0.23, "shortest_distance_across_A": 3.69, "interface_dipole_eV": -0.11, "alignment": "straddling (type I), with the lower conduction edge in MoS₂ and the higher valence edge in MoS₂"}, "standard_errors": {}, "definitions": {"valence_offset_eV": "The film's valence edge less the substrate's.", "conduction_offset_eV": "The film's conduction edge less the substrate's.", "work_of_separation_J_per_m2": "The energy to part the interface into two relaxed slabs, with the film still strained.", "shortest_distance_across_A": "The shortest distance between an atom of the substrate and one of the film.", "interface_dipole_eV": "How far joining raises the film's levels against the substrate's, from where a common vacuum level puts them."}, "search": ["the learned potential PET-MAD, with D3's dispersion, relaxed 32 placings, and has a work of separation of 0.23 J/m² for this one", "MoS₂ ends, before relaxing and in one cell of its face, in S, Mo at 1.6 Å", "MgI₂ ends, before relaxing and in one cell of its face, in I, Mg at 1.7 Å"], "other_endings": [], "bonding": "shortest distance across 3.69 Å (I–S, the film's atom first); contacts within 1.17 times their covalent radii and 0.7 Å of both atoms' shortest: none", "structure": {"cell_A": [[-1.587, 8.248, 0.0], [-6.35, -5.499, 0.0], [0.0, 0.0, 56.0]], "symbols": "S Mo S S Mo S S Mo S S Mo S S Mo S S Mo S S Mo S S Mo S S Mo S S Mo S S Mo S S Mo S S Mo S S Mo S S Mo S S Mo S S Mo S S Mo S S Mo S S Mo S S Mo S S Mo S S Mo S S Mo S S Mo S S Mo S S Mo S S Mo S I Mg I I Mg I I Mg I I Mg I I Mg I I Mg I I Mg I I Mg I I Mg I I Mg I I Mg I I Mg I", "substrate_atoms": 84, "positions_from_the_learned_potential_A": [[-3.18, -1.83, 6.95], [-4.76, -0.92, 8.5], [-3.18, -1.83, 10.06], [-4.76, -0.92, 13.11], [-3.17, -1.83, 14.66], [-4.76, -0.92, 16.22], [-3.17, -1.83, 19.31], [-4.76, -0.92, 20.86], [-3.17, -1.83, 22.42], [-4.76, -0.92, 25.46], [-3.17, -1.84, 27.01], [-4.75, -0.92, 28.58], [-4.76, 0.92, 6.95], [-6.35, 1.83, 8.5], [-4.76, 0.92, 10.06], [-6.35, 1.83, 13.11], [-4.76, 0.92, 14.66], [-6.35, 1.83, 16.22], [-4.76, 0.92, 19.31], [-6.35, 1.83, 20.86], [-4.76, 0.92, 22.42], [-6.34, 1.83, 25.46], [-4.75, 0.91, 27.02], [-6.34, 1.83, 28.58], [-1.59, 0.92, 6.95], [-3.18, 1.83, 8.5], [-1.59, 0.92, 10.06], [-3.17, 1.83, 13.11], [-1.59, 0.92, 14.66], [-3.17, 1.83, 16.22], [-1.59, 0.92, 19.31], [-3.17, 1.83, 20.86], [-1.59, 0.92, 22.42], [-3.17, 1.83, 25.46], [-1.58, 0.91, 27.02], [-3.16, 1.84, 28.58], [-3.18, 3.67, 6.95], [-4.76, 4.58, 8.5], [-3.18, 3.67, 10.06], [-4.76, 4.58, 13.11], [-3.17, 3.67, 14.66], [-4.76, 4.58, 16.22], [-3.17, 3.67, 19.31], [-4.76, 4.58, 20.86], [-3.17, 3.67, 22.42], [-4.75, 4.58, 25.46], [-3.16, 3.66, 27.01], [-4.75, 4.58, 28.56], [-6.35, 3.67, 6.95], [-6.35, -3.67, 8.5], [-6.35, 3.67, 10.06], [-6.35, -3.67, 13.11], [-6.35, 3.67, 14.66], [-6.35, -3.67, 16.22], [-6.35, 3.67, 19.31], [-6.35, -3.67, 20.86], [-6.35, 3.67, 22.42], [-6.34, -3.67, 25.46], [-6.34, 3.66, 27.02], [-6.34, -3.67, 28.58], [-6.35, -1.83, 6.95], [-1.59, 4.58, 8.5], [-6.35, -1.83, 10.06], [-1.59, 4.58, 13.11], [-6.35, -1.83, 14.66], [-1.59, 4.58, 16.22], [-6.35, -1.83, 19.31], [-1.59, 4.58, 20.86], [-6.35, -1.83, 22.42], [-1.58, 4.58, 25.46], [-6.34, -1.84, 27.02], [-1.58, 4.59, 28.56], [-1.59, 6.42, 6.95], [-1.59, -0.92, 8.5], [-1.59, 6.42, 10.06], [-1.59, -0.92, 13.11], [-1.59, 6.42, 14.66], [-1.59, -0.92, 16.22], [-1.59, 6.42, 19.31], [-1.59, -0.92, 20.86], [-1.59, 6.42, 22.42], [-1.58, -0.92, 25.46], [-1.58, 6.42, 27.01], [-1.59, -0.92, 28.57], [-3.0, 5.47, 49.05], [-3.8, 3.18, 47.42], [-3.8, -3.24, 45.77], [-3.0, 5.47, 42.25], [-3.8, 3.18, 40.6], [-3.8, -3.23, 38.95], [-3.02, 5.48, 35.44], [-3.82, 3.19, 33.79], [-3.83, -3.21, 32.16], [-5.38, -1.41, 49.05], [-6.18, -3.7, 47.42], [-1.41, 3.63, 45.77], [-5.39, -1.4, 42.25], [-6.18, -3.69, 40.6], [-1.42, 3.64, 38.95], [-5.4, -1.39, 35.44], [-6.2, -3.69, 33.81], [-1.44, 3.63, 32.16], [-2.21, 1.34, 49.05], [-3.0, -0.95, 47.42], [-4.59, 0.89, 45.77], [-2.21, 1.35, 42.25], [-3.0, -0.94, 40.6], [-4.59, 0.89, 38.95], [-2.23, 1.35, 35.44], [-3.02, -0.93, 33.79], [-4.61, 0.9, 32.15], [-6.18, 2.72, 49.05], [-6.97, 0.43, 47.42], [-0.62, -0.49, 45.77], [-6.18, 2.72, 42.25], [-6.97, 0.43, 40.6], [-0.62, -0.48, 38.95], [-6.19, 2.73, 35.44], [-6.98, 0.43, 33.79], [-0.62, -0.48, 32.16]], "relaxed_positions_A": [[-3.18, -1.83, 6.95], [-4.76, -0.92, 8.5], [-3.18, -1.83, 10.06], [-4.76, -0.92, 13.11], [-3.17, -1.83, 14.66], [-4.76, -0.92, 16.22], [-3.17, -1.83, 19.31], [-4.76, -0.92, 20.86], [-3.17, -1.83, 22.42], [-4.76, -0.92, 25.46], [-3.17, -1.84, 27.01], [-4.75, -0.92, 28.58], [-4.76, 0.92, 6.95], [-6.35, 1.83, 8.5], [-4.76, 0.92, 10.06], [-6.35, 1.83, 13.11], [-4.76, 0.92, 14.66], [-6.35, 1.83, 16.22], [-4.76, 0.92, 19.31], [-6.35, 1.83, 20.86], [-4.76, 0.92, 22.42], [-6.34, 1.83, 25.46], [-4.75, 0.91, 27.02], [-6.34, 1.83, 28.58], [-1.59, 0.92, 6.95], [-3.18, 1.83, 8.5], [-1.59, 0.92, 10.06], [-3.17, 1.83, 13.11], [-1.59, 0.92, 14.66], [-3.17, 1.83, 16.22], [-1.59, 0.92, 19.31], [-3.17, 1.83, 20.86], [-1.59, 0.92, 22.42], [-3.17, 1.83, 25.46], [-1.58, 0.91, 27.02], [-3.16, 1.84, 28.58], [-3.18, 3.67, 6.95], [-4.76, 4.58, 8.5], [-3.18, 3.67, 10.06], [-4.76, 4.58, 13.11], [-3.17, 3.67, 14.66], [-4.76, 4.58, 16.22], [-3.17, 3.67, 19.31], [-4.76, 4.58, 20.86], [-3.17, 3.67, 22.42], [-4.75, 4.58, 25.46], [-3.16, 3.66, 27.01], [-4.75, 4.58, 28.56], [-6.35, 3.67, 6.95], [-6.35, -3.67, 8.5], [-6.35, 3.67, 10.06], [-6.35, -3.67, 13.11], [-6.35, 3.67, 14.66], [-6.35, -3.67, 16.22], [-6.35, 3.67, 19.31], [-6.35, -3.67, 20.86], [-6.35, 3.67, 22.42], [-6.34, -3.67, 25.46], [-6.34, 3.66, 27.02], [-6.34, -3.67, 28.58], [-6.35, -1.83, 6.95], [-1.59, 4.58, 8.5], [-6.35, -1.83, 10.06], [-1.59, 4.58, 13.11], [-6.35, -1.83, 14.66], [-1.59, 4.58, 16.22], [-6.35, -1.83, 19.31], [-1.59, 4.58, 20.86], [-6.35, -1.83, 22.42], [-1.58, 4.58, 25.46], [-6.34, -1.84, 27.02], [-1.58, 4.59, 28.56], [-1.59, 6.42, 6.95], [-1.59, -0.92, 8.5], [-1.59, 6.42, 10.06], [-1.59, -0.92, 13.11], [-1.59, 6.42, 14.66], [-1.59, -0.92, 16.22], [-1.59, 6.42, 19.31], [-1.59, -0.92, 20.86], [-1.59, 6.42, 22.42], [-1.58, -0.92, 25.46], [-1.58, 6.42, 27.01], [-1.59, -0.92, 28.57], [-3.0, 5.47, 49.05], [-3.8, 3.18, 47.42], [-3.8, -3.24, 45.77], [-3.0, 5.47, 42.25], [-3.8, 3.18, 40.6], [-3.8, -3.23, 38.95], [-3.02, 5.48, 35.44], [-3.82, 3.19, 33.79], [-3.83, -3.21, 32.16], [-5.38, -1.41, 49.05], [-6.18, -3.7, 47.42], [-1.41, 3.63, 45.77], [-5.39, -1.4, 42.25], [-6.18, -3.69, 40.6], [-1.42, 3.64, 38.95], [-5.4, -1.39, 35.44], [-6.2, -3.69, 33.81], [-1.44, 3.63, 32.16], [-2.21, 1.34, 49.05], [-3.0, -0.95, 47.42], [-4.59, 0.89, 45.77], [-2.21, 1.35, 42.25], [-3.0, -0.94, 40.6], [-4.59, 0.89, 38.95], [-2.23, 1.35, 35.44], [-3.02, -0.93, 33.79], [-4.61, 0.9, 32.15], [-6.18, 2.72, 49.05], [-6.97, 0.43, 47.42], [-0.62, -0.49, 45.77], [-6.18, 2.72, 42.25], [-6.97, 0.43, 40.6], [-0.62, -0.48, 38.95], [-6.19, 2.73, 35.44], [-6.98, 0.43, 33.79], [-0.62, -0.48, 32.16]], "largest_force_eV_per_A": 0.079}, "run_times": ["structure search with the learned potential PET-MAD and D3 (120 atoms): 128 s on 16 vCPUs (AMD EPYC).", "r²SCAN+rVV10 potentials and edges of a bulk crystal in our DFT code, 2 runs (3 to 6 atoms): 5 s each on 16 vCPUs (AMD EPYC, Intel Xeon).", "HSE06 band edges of a bulk crystal in our DFT code, 2 runs (3 to 6 atoms): 6 s each on 16 vCPUs (AMD EPYC).", "r²SCAN+rVV10 relaxation of a slab in our DFT code, 3 runs (36 to 120 atoms): 26 to 56 s each on 16 vCPUs (AMD EPYC).", "r²SCAN+rVV10 single point of a slab in our DFT code, 3 runs (36 to 120 atoms): 25 to 188 s each on 16 vCPUs (AMD EPYC, Intel Xeon)."]}